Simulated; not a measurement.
{"title": "Ordered monolayers of R–COOH (R = 12,12,12-trifluorododecyl) on bare Pt(111)", "method": "Plane-wave PAW DFT in VASP 6.6.1, at 0 K with no vibrations. rev-vdW-DF2 relaxed the structures, and r²SCAN+rVV10, optB88-vdW and BEEF-vdW are single points on those. The three vdW-DFs use VASP's recommended PAW datasets at 500 eV, and r²SCAN+rVV10 harder ones at 600 eV. The single points have real-space projectors, a dipole correction and on a metal a finer mesh of k-points than the relaxations. Smearing is Gaussian, of 0.15 eV on a metal and otherwise 0.03, and energies are extrapolated to none. At each density, rigid molecules with extended chains were packed from random starts, the learned potential PET-MAD-S with D3 relaxed and varied the best of those, and DFT relaxed the lowest few. The free molecule is the lowest of up to four conformers, with its chain extended.", "known_errors": "This kind of calculation missed our marks against measured monolayers, each of which was compared at its measured density, or else at the one with the lowest energy per molecule. For 33 layers the change of work function was off by 0.5 to 0.6 eV (69 to 87%, by the functional), mostly too negative, which is about as poor as guessing one value. Only 8 of those were measured from a clean face, and there rev-vdW-DF2 was off by 0.4 eV (56%). The tilts of 22 were off by 23° (109%), mostly too large. The thicknesses of 13 were off by 18%, and the densities of 18 by 19%, both mostly too small. The energies are unchecked. A second, harder search of 55 random layers found a packing over 0.1 eV lower for 3 of them, by up to 0.3 eV (16%). It moved their changes of work function, which depend strongly on the packing, by about 0.14 eV (12%) on average, and by up to 1.6 eV. Finer k-points moved 16 layers' energies by at most 0.02 eV (0.3% on average). The layer is a perfect crystal with at most three molecules in its cell, on a flat face. So small a cell can space the heads unevenly, which overstates a layer's crowding. A real layer has disordered chains, domains and pinholes, and may rebuild the face, as thiolates do on Cu, Ag and Au by binding adatoms. The search started from the stated form of the head, with acidic protons free to move, so another form may be lower. No barrier to forming the layer, or to its falling apart, was calculated. The energies leave out the entropy that a gas loses on binding, and any solvent, so they don't by themselves say which density forms. ", "face": {"name": "bare Pt(111)", "made": "The slab was cut from the bulk crystal, with 4 atomic layers. The lowest 2 are held at the bulk's places. It keeps the lattice constants of r²SCAN+rVV10, and was relaxed again in each layer's own cell."}, "molecule": {"formula": "C₁₃H₂₃F₃O₂", "smiles": "OC(=O)CCCCCCCCCCCC(F)(F)F", "R": "12,12,12-trifluorododecyl"}, "equation": "R–COOH → RCOO* + ½ H₂", "notation": "* marks what is on the face, and a negative energy is downhill from the clean face and the gas. A tilt is from the face's normal, and the thickness runs from the clean face's highest atom to each molecule's highest, both other than H, and is averaged over the cell's molecules. The change of work function is that of the vacuum level over the face, against that under the slab.", "layers": [{"molecules_per_nm²": 5.0, "area_per_molecule_Å²": 20.0, "molecules_in_the_cell": 1, "k_points": "10×10", "energy_of_the_equation_per_molecule_eV": {"rev-vdW-DF2": -1.16, "r²SCAN+rVV10": -1.37, "optB88-vdW": -1.67, "BEEF-vdW": -0.57}, "energy_per_area_in_rev-vdW-DF2_eV_per_nm²": -5.8, "change_of_work_function_eV": {"rev-vdW-DF2": -0.34, "r²SCAN+rVV10": -0.33, "optB88-vdW": -0.27, "BEEF-vdW": -0.12}, "work_function_of_the_clean_slab_eV": {"rev-vdW-DF2": 5.98, "r²SCAN+rVV10": 5.84, "optB88-vdW": 5.99, "BEEF-vdW": 5.92}, "tilt_of_each_tail_degrees": [31], "thickness_Å": 17.3, "gauche_bonds_within_the_cell's_tails": 0, "each_molecule's_bonds_to_the_face_Å": ["O–Pt 2.11, O–Pt 2.13"], "packings_relaxed_with_the_potential": 57, "DFT's_other_packings_above_it_eV_per_molecule": [0.02, 0.03]}, {"molecules_per_nm²": 4.28, "area_per_molecule_Å²": 23.4, "molecules_in_the_cell": 2, "k_points": "4×9", "energy_of_the_equation_per_molecule_eV": {"rev-vdW-DF2": -1.21, "r²SCAN+rVV10": -1.41, "optB88-vdW": -1.7, "BEEF-vdW": -0.73}, "energy_per_area_in_rev-vdW-DF2_eV_per_nm²": -5.2, "change_of_work_function_eV": {"rev-vdW-DF2": -0.63, "r²SCAN+rVV10": -0.61, "optB88-vdW": -0.57, "BEEF-vdW": -0.43}, "work_function_of_the_clean_slab_eV": {"rev-vdW-DF2": 5.99, "r²SCAN+rVV10": 5.84, "optB88-vdW": 6.0, "BEEF-vdW": 5.92}, "tilt_of_each_tail_degrees": [41, 40], "thickness_Å": 15.6, "gauche_bonds_within_the_cell's_tails": 0, "each_molecule's_bonds_to_the_face_Å": ["O–Pt 2.12, O–Pt 2.14", "O–Pt 2.10, O–Pt 2.13"], "packings_relaxed_with_the_potential": 80, "DFT's_other_packings_above_it_eV_per_molecule": [0.03, 0.04]}, {"molecules_per_nm²": 3.75, "area_per_molecule_Å²": 26.7, "molecules_in_the_cell": 1, "k_points": "8×9", "energy_of_the_equation_per_molecule_eV": {"rev-vdW-DF2": -1.24, "r²SCAN+rVV10": -1.39, "optB88-vdW": -1.73, "BEEF-vdW": -0.9}, "energy_per_area_in_rev-vdW-DF2_eV_per_nm²": -4.7, "change_of_work_function_eV": {"rev-vdW-DF2": -0.97, "r²SCAN+rVV10": -0.96, "optB88-vdW": -0.93, "BEEF-vdW": -0.8}, "work_function_of_the_clean_slab_eV": {"rev-vdW-DF2": 5.99, "r²SCAN+rVV10": 5.84, "optB88-vdW": 6.0, "BEEF-vdW": 5.92}, "tilt_of_each_tail_degrees": [47], "thickness_Å": 14.6, "gauche_bonds_within_the_cell's_tails": 0, "each_molecule's_bonds_to_the_face_Å": ["O–Pt 2.10, O–Pt 2.14"], "packings_relaxed_with_the_potential": 77, "DFT's_other_packings_above_it_eV_per_molecule": [0.06, 0.07]}], "between_the_densities": {"molecules_per_nm²_with_the_lowest_energy_per_molecule": {"rev-vdW-DF2": 3.75, "r²SCAN+rVV10": 4.28, "optB88-vdW": 3.75, "BEEF-vdW": 3.75}, "one_density_is_within_0.05_eV_of_the_lowest_in_every_method": true, "energy_of_each_added_molecule_eV": {"from 3.75 to 4.28 per nm²": {"rev-vdW-DF2": -1.0, "r²SCAN+rVV10": -1.6, "optB88-vdW": -1.6, "BEEF-vdW": 0.5}, "from 4.28 to 5.00 per nm²": {"rev-vdW-DF2": -0.8, "r²SCAN+rVV10": -1.1, "optB88-vdW": -1.5, "BEEF-vdW": 0.4}}, "note": "An added molecule's energy is a small difference between two layers, which magnifies their errors several times."}, "structure_of_one_layer": {"molecules_per_nm²": 4.28, "cell_Å": [[-9.715, -2.404, 0.0], [0.0, -4.807, 0.0], [0.0, 0.0, 42.0]], "atoms_Å": ["Pt -2.78 -3.21 1.00 held", "Pt -1.39 -4.01 3.27 held", "Pt 0.02 0.03 5.58", "Pt -8.34 -3.15 7.94", "Pt 0.00 -3.21 1.00 held", "Pt -8.33 -6.41 3.27 held", "Pt -6.94 -2.42 5.62", "Pt -5.58 -3.13 7.90", "Pt -1.39 -0.80 1.00 held", "Pt 0.00 -1.60 3.27 held", "Pt -8.34 -4.79 5.54", "Pt -6.94 -5.54 7.81", "Pt -6.94 -5.61 1.00 held", "Pt -5.55 -1.60 3.27 held", "Pt -4.17 -2.40 5.52", "Pt -2.78 -3.13 7.86", "Pt -8.33 -3.21 1.00 held", "Pt -6.94 -4.01 3.27 held", "Pt -5.57 -4.79 5.52", "Pt -4.18 -5.57 7.75", "Pt -5.55 -3.21 1.00 held", "Pt -4.16 -4.01 3.27 held", "Pt -2.77 -4.78 5.51", "Pt -1.42 -0.72 7.79", "Pt -4.16 -5.61 1.00 held", "Pt -2.78 -1.60 3.27 held", "Pt -1.40 -2.40 5.56", "Pt -0.00 -3.14 7.89", "O -2.99 -3.34 9.96", "C -4.11 -3.71 10.46", "O -5.27 -3.48 9.99", "C -4.00 -4.57 11.70", "C -5.31 -5.11 12.24", "C -5.06 -6.04 13.42", "C -6.33 -6.57 14.08", "C -6.04 -7.50 15.25", "C -7.29 -7.97 15.99", "C -6.99 -8.88 17.17", "C -8.23 -9.32 17.94", "C -7.92 -10.19 19.16", "C -9.16 -10.58 19.95", "C -8.81 -11.41 21.19", "C -10.00 -11.76 22.03", "F -10.94 -12.47 21.31", "F -10.65 -10.65 22.51", "F -9.67 -12.53 23.10", "H -3.33 -5.40 11.40", "H -3.44 -4.01 12.47", "H -5.85 -5.65 11.44", "H -5.96 -4.27 12.55", "H -4.44 -6.90 13.08", "H -4.45 -5.52 14.18", "H -6.93 -5.71 14.44", "H -6.96 -7.09 13.33", "H -5.37 -6.99 15.97", "H -5.47 -8.38 14.89", "H -7.97 -8.49 15.28", "H -7.86 -7.09 16.35", "H -6.29 -8.36 17.86", "H -6.44 -9.78 16.82", "H -8.92 -9.86 17.26", "H -8.78 -8.42 18.28", "H -7.21 -9.65 19.82", "H -7.38 -11.10 18.83", "H -9.85 -11.16 19.30", "H -9.71 -9.67 20.25", "H -8.11 -10.86 21.84", "H -8.31 -12.35 20.91", "O -8.52 -3.37 10.05", "C -9.12 -4.37 10.58", "O -9.67 -5.35 9.98", "C -9.17 -4.42 12.10", "C -10.38 -5.19 12.65", "C -10.27 -5.47 14.15", "C -11.42 -6.34 14.67", "C -11.28 -6.76 16.13", "C -12.42 -7.68 16.60", "C -12.26 -8.15 18.05", "C -13.38 -9.08 18.53", "C -13.18 -9.54 19.97", "C -14.28 -10.45 20.50", "C -14.04 -10.80 21.97", "C -15.15 -11.59 22.60", "F -15.41 -12.76 21.91", "F -16.34 -10.90 22.63", "F -14.87 -11.95 23.88", "H -8.24 -4.91 12.41", "H -9.13 -3.38 12.48", "H -10.47 -6.14 12.10", "H -11.30 -4.62 12.44", "H -9.31 -6.00 14.35", "H -10.23 -4.53 14.73", "H -12.38 -5.79 14.54", "H -11.50 -7.24 14.04", "H -11.24 -5.87 16.78", "H -10.32 -7.29 16.27", "H -12.47 -8.56 15.94", "H -13.39 -7.15 16.49", "H -12.20 -7.27 18.72", "H -11.29 -8.67 18.16", "H -13.44 -9.96 17.86", "H -14.35 -8.55 18.44", "H -13.10 -8.65 20.62", "H -12.20 -10.05 20.06", "H -14.34 -11.37 19.89", "H -15.26 -9.94 20.40", "H -13.90 -9.89 22.58", "H -13.12 -11.40 22.08"]}, "run_times": ["rev-vdW-DF2 relaxation of a molecule in VASP, with the learned potential PET-MAD-S choosing the steps, 2 runs (41 atoms): 472 to 849 s each on 32 vCPUs (AMD EPYC).", "single points of a molecule in VASP, in rev-vdW-DF2, optB88-vdW, BEEF-vdW (41 atoms): 527 s on 32 vCPUs (AMD EPYC).", "single points of a molecule in VASP, in r²SCAN+rVV10 (41 atoms): 388 s on 32 vCPUs (Intel Xeon).", "rev-vdW-DF2 relaxation of a molecule in VASP, with the learned potential PET-MAD-S choosing the steps (2 atoms): 160 s on 8 vCPUs (AMD EPYC).", "single points of a molecule in VASP, in rev-vdW-DF2, optB88-vdW, BEEF-vdW (2 atoms): 206 s on 8 vCPUs (AMD EPYC).", "single points of a molecule in VASP, in r²SCAN+rVV10 (2 atoms): 183 s on 8 vCPUs (AMD EPYC).", "search over packings with the learned potential PET-MAD-S and D3, 2 runs (52 to 56 atoms): 178 to 217 s each on 16 vCPUs (Intel Xeon).", "rev-vdW-DF2 relaxation in VASP, with the learned potential PET-MAD-S choosing the steps, 9 runs (52 to 108 atoms): 673 to 7,638 s each on 32 vCPUs (AMD EPYC, Intel Xeon).", "rev-vdW-DF2 relaxation in VASP, with the learned potential PET-MAD-S choosing the steps, 7 runs (12 to 28 atoms): 516 to 1,659 s each on 16 vCPUs (AMD EPYC, Intel Xeon).", "single points in VASP, in rev-vdW-DF2, optB88-vdW, BEEF-vdW, 4 runs (52 to 108 atoms): 1,776 to 13,799 s each on 32 vCPUs (AMD EPYC).", "single points in VASP, in r²SCAN+rVV10, 6 runs (12 to 108 atoms): 1,917 to 9,126 s each on 32 vCPUs (AMD EPYC, Intel Xeon).", "single points in VASP, in rev-vdW-DF2, with spin, 3 runs (52 to 108 atoms): 584 to 1,501 s each on 32 vCPUs (AMD EPYC, Intel Xeon).", "single points in VASP, in rev-vdW-DF2, optB88-vdW, BEEF-vdW, 4 runs (12 to 28 atoms): 1,531 to 2,132 s each on 16 vCPUs (AMD EPYC).", "search over packings with the learned potential PET-MAD-S and D3 (108 atoms): 705 s on 32 vCPUs (Intel Xeon)."]}